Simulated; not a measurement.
{"formula": "Ca2Ti7O16", "space_group": "R-3", "property": "orbital make-up of the electronic states", "method": {"name": "r²SCAN, with Löwdin's projections of the states", "program": "our DFT code", "known_error": "In our tests on 61 crystals, our DFT code and VASP agreed within 0.05 eV on a centre and 1 point on a share nine times in ten, but another choice of orbitals often changes a share by 10 to 60% of itself, and typically moves a centre by 0.1 eV, or by 0.3 for an early metal's d and 0.7 for a metal's p."}, "notes": ["Our DFT code projects the states on free atoms' orbitals, made orthogonal by Löwdin's method, and our own script averages over energy, so counts and shares are approximate.", "A shell's centre is the mean energy of the middle 80% of its filled states, over all its element's atoms, and its marks are the means around their 10% and 90% points. Its count includes its share of the bonds, so a formally empty shell has one too.", "What a shell has below the lowest energy that is counted, as in the 2s bands of N, O and F, is left out, so its count can be short.", "Energies are from the valence-band top, and states are counted down to −12 eV. A shell may have gaps between its marks, so its centre is a mean and needn't be a level. Weight in a distant band can pull a mark far out, and the centre too.", "The shares of the highest filled and the lowest empty state are means over any states that are degenerate with them. Those within 0.3 eV can differ, since a flatter band nearby can outweigh that state.", "The rest of the states lies in shells that aren't named, such as most elements' outer s, or in no orbital, as between the atoms. Most metals' empty p shells aren't projected on, so their neighbours' counts and shares take in part of that weight.", "The empty d shell of Ca is projected on for the shares, and not for the counts.", "The d shell of Ca is wide enough to take in part of the neighbours' states, so its weight in the filled states can be too high.", "The remaining notes are on the crystal's structure and ground state.", "The gap in r²SCAN is typically 20 to 30% too narrow, by our tests."], "values": {"filled_shells": {"Ti 3d": {"electrons_per_atom": 1.9, "centre_eV": -3.24, "lower_mark_eV": -4.9, "upper_mark_eV": -1.1}, "O 2p": {"electrons_per_atom": 4.9, "centre_eV": -2.46, "lower_mark_eV": -4.7, "upper_mark_eV": -0.7}}, "shares_within_0.3_eV_of_the_valence_band_top_percent": {"O 2p": 94, "Ti 3d": 3, "Ca 3d": 1, "the rest": 1}, "shares_within_0.3_eV_of_the_conduction_band_bottom_percent": {"Ti 3d": 91, "O 2p": 6, "Ca 3d": 1, "the rest": 2}, "shares_of_the_highest_filled_state_percent": {"O 2p": 96, "Ti 3d": 3, "the rest": 1}, "shares_of_the_lowest_empty_state_percent": {"Ti 3d": 94, "O 2p": 4, "Ca 3d": 1, "the rest": 2}}, "structure": {"cell": {"a": 6.033, "c": 24.752}, "sites": [["Ca", "6c", 0, 0, 0.3327], ["Ti", "3a", 0, 0, 0], ["Ti", "18f", 0.0006, 0.3767, 0.1157], ["O", "6c", 0, 0, 0.2341], ["O", "6c", 0, 0, 0.428], ["O", "18f", 0.0087, 0.7285, 0.9573], ["O", "18f", 0.0186, 0.7327, 0.1367]], "relaxed_in": "r²SCAN", "starting_structure": "a guess, made by putting other elements into another crystal's structure, and relaxing or resizing it with learned potentials"}, "ground_state": {"method": "r²SCAN", "program": "our DFT code", "energy_above_hull_meV_per_atom": 43, "magnetic_order": "none"}, "run_times": {"this_property": ["Our DFT code, r²SCAN single point with density of states, 2 runs (25 atoms, 5×5×5 k-mesh, 11×11×11 k-mesh for the density of states): 34 to 37 s each on 16 vCPUs (AMD EPYC).", "Of these, the runs added for the analysis of the shells (methods run: r²SCAN) used 9.9 vCPU-minutes.", "Of these, the runs added for the analysis of the band edges (methods run: r²SCAN) used 9.1 vCPU-minutes.", "A calculation may also rest on runs that weren't added for it."]}}